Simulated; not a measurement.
{"material": "Pna2₁ MgSiN₂(100) on R-3 Y₆WO₁₂(01-12)", "family": "junctions of semiconductors and insulators", "design": {"substrate": "Y6WO12", "film": "MgSiN2", "fit": 1}, "method": "One abrupt interface between two stoichiometric slabs in vacuum, at 0 K, with the film strained to the substrate. Indices are on the axes of each space group's standard setting. Each crystal was relaxed beforehand in r²SCAN+rVV10 in VASP. The learned potential PET-MAD ranked its faces and endings, and with D3 chose the arrangement, and but for magnetic metals and some other magnets set the film's thinning and inner displacements and each slab's far face, which DFT holds as they are. r²SCAN+rVV10 in our DFT code (PAW, 480 eV, dipole correction) relaxed up to 6 Å on each side of the interface, and the same atoms of each slab alone, for up to three pairs of endings. The values are those of the pair with the highest work of separation less the cost of its two cuts, which is the potential's less what the bare slabs gain in DFT. Band edges are those of the unstrained bulk crystals in HSE06, plus any spin–orbit shift from r²SCAN in VASP, lined up by the atoms' potentials in each slab's middle, and followed to the interface along any field there.", "check_against_measurements": {"summary": "The valence offsets were compared with published measurements on 103 pairs, whatever face was measured, and the conduction offsets on 40, many of them derived from measured gaps. They were 0.91 and 0.93 eV off (root mean square). Half of the valence offsets were within 0.38 eV, but 19 missed by over 1 eV, and the worst by 3.9 eV. Sorted afterwards, those with a face that is said to be made neutral by a partly filled plane, or with a warning of a field, did no better than predicting no change, and those with a gap of over 6 eV were about 1.2 eV off. The work and the dipole are unchecked. About a fifth of the library was added after this comparison: most of its magnets, ordered alloys and semimetals, every crystal of over 24 atoms, and those with Pr, Nd or a noble gas.", "properties": {"valence offset": {"bar": "missed, with a mean error in a change of 0.92 eV, against a bar of 0.35 and 1.76 for predicting no change", "least_change_taken_as_resolved": "0.95 eV"}, "conduction offset": {"bar": "missed, with a mean error in a change of 0.70 eV, against a bar of 0.35 and 1.42 for predicting no change", "least_change_taken_as_resolved": "0.95 eV"}}}, "warnings": ["Nothing tests how far the two crystals would react in time, or whether this interface could be grown. Other faces, endings or oxygen contents can give very different values."], "caution": "Some of these results are doubtful; see the notes after them.", "substrate": {"formula": "Y6WO12", "space_group": "R-3", "lattice_lengths_A": [9.737, 9.737, 9.293], "face": "(01-12)", "cells_in_the_ending": 1, "outer_planes_before_relaxing": "O, Y at 0.6 Å, O at 1.0 Å, YO₂ at 1.5 Å (the cut goes through a plane of YO₂, and leaves it partly filled, with O)", "on_the_relaxed_bare_face": "each element's outermost atom lies at a depth of 0.0 Å for O, 0.8 Å for Y and 2.4 Å for W", "hse06_gap_eV": 4.42, "r2scan_rvv10_gap_without_spin_orbit_coupling_eV": 3.46, "spin_orbit_coupling_included": true, "bare_ionisation_energy_eV": 7.22, "bare_electron_affinity_eV": 2.8}, "film": {"formula": "MgSiN2", "space_group": "Pna2_1", "lattice_lengths_A": [5.261, 6.445, 4.974], "face": "(100)", "cells_in_the_ending": 1, "outer_planes_before_relaxing": "MgSiN, N at 0.3 Å, MgSiN at 0.9 Å, N at 1.1 Å", "on_the_relaxed_bare_face": "each element's outermost atom lies at a depth of 0.0 Å for N, 0.0 Å for Mg and 0.6 Å for Si", "note": "The lattice lengths are the unstrained crystal's, and the bare levels the strained film's.", "hse06_gap_eV": 5.59, "r2scan_rvv10_gap_without_spin_orbit_coupling_eV": 4.77, "spin_orbit_coupling_included": false, "bare_ionisation_energy_eV": 6.3, "bare_electron_affinity_eV": 0.71}, "fit": "2 cells of MgSiN₂(100) on 1 of Y₆WO₁₂(01-12), with [010] along [01-1-1], in 62.5 Å² and 207 atoms; the film is strained by −0.4% and −2.1% in the plane and +0.8% along its normal", "values": {"valence_offset_eV": 1.69, "conduction_offset_eV": 2.86, "work_of_separation_J_per_m2": 2.19, "shortest_distance_across_A": 1.68, "interface_dipole_eV": 0.77, "alignment": "staggered (type II), with the lower conduction edge in Y₆WO₁₂ and the higher valence edge in MgSiN₂"}, "standard_errors": {}, "definitions": {"valence_offset_eV": "The film's valence edge less the substrate's.", "conduction_offset_eV": "The film's conduction edge less the substrate's.", "work_of_separation_J_per_m2": "The energy to part the interface into two relaxed slabs, with the film still strained.", "shortest_distance_across_A": "The shortest distance between an atom of the substrate and one of the film.", "interface_dipole_eV": "How far joining raises the film's levels against the substrate's, from where a common vacuum level puts them."}, "search": ["the learned potential PET-MAD, with D3's dispersion, relaxed 64 placings of 2 pairs of endings, and has a work of separation of 2.30 J/m² for this one", "Y₆WO₁₂ ends, before relaxing and in one cell of its face, in O, Y at 0.6 Å, O at 1.0 Å, YO₂ at 1.5 Å (the cut goes through a plane of YO₂, and leaves it partly filled, with O)", "MgSiN₂ ends, before relaxing and in one cell of its face, in MgSiN, N at 0.3 Å, MgSiN at 0.9 Å, N at 1.1 Å"], "other_endings": ["in the same DFT with Y₆WO₁₂ ending in Y, O₂ at 0.7 Å, YO₂ at 1.2 Å, YO₂ at 2.0 Å, which ranks 0.37 J/m² behind: valence offset +1.82 eV, conduction offset +2.99 eV, dipole +2.94 eV and work of separation 1.99 J/m², with a bare ionisation energy of 5.18 eV for Y₆WO₁₂ and Si–O nearest across (its joined cell's furthest atom, of O, moved 1.16 Å)"], "bonding": "shortest distance across 1.68 Å (Si–O, the film's atom first); contacts within 1.17 times their covalent radii and 0.7 Å of both atoms' shortest: Si–O 3.2 per nm² at 1.68–1.71 Å, Mg–O 3.2 per nm² at 2.15–2.24 Å, N–Y 8.0 per nm² at 2.32–3.05 Å, Mg–Y 1.6 per nm² at 2.84 Å, Si–Y 1.6 per nm² at 3.25 Å", "structure": {"cell_A": [[6.418, 0.0, 0.0], [0.0, 9.737, 0.0], [0.0, 0.0, 53.76]], "symbols": "O Y O O Y O Y O O W O O Y O Y O O O Y Y O O O Y O Y O O W O O Y O Y O O O Y Y O O O Y O Y O O W O O Y O Y O O O Y Y O O O Y O Y O O W O O Y O Y O O O Y Y O O O Y O Y O O W O O Y O Y O O Y O N Mg Si N N Si Mg N N Mg Si N N Si Mg N N Mg Si N N Si Mg N N Mg Si N N Si Mg N N Mg Si N N Si Mg N N Mg Si N N Si Mg N N Mg Si N N Si Mg N N Mg Si N N Si Mg N N Mg Si N N Si Mg N N Mg Si N N Si Mg N N Mg Si N N Si Mg N N Mg Si N N Si Mg N N Mg Si N N Si Mg N N Mg Si N N Si Mg N", "substrate_atoms": 95, "positions_from_the_learned_potential_A": [[6.12, 1.26, 7.44], [6.28, 9.09, 8.26], [2.11, 8.63, 8.46], [2.73, 1.65, 8.97], [0.54, 2.37, 8.95], [6.15, 7.04, 8.92], [1.65, 6.37, 9.66], [4.52, 9.27, 9.72], [3.72, 5.51, 9.87], [2.69, 9.72, 9.86], [1.42, 4.13, 9.9], [0.73, 0.43, 10.09], [3.49, 3.42, 10.32], [5.56, 2.81, 10.64], [4.87, 7.08, 10.75], [2.45, 8.14, 11.0], [3.17, 1.04, 11.45], [0.38, 6.11, 11.46], [5.49, 0.79, 11.75], [0.54, 4.03, 12.05], [5.74, 8.46, 12.35], [2.9, 3.75, 12.45], [3.76, 6.41, 12.87], [1.27, 7.48, 12.95], [0.5, 2.03, 12.98], [2.53, 1.45, 13.64], [5.38, 4.35, 13.78], [4.63, 0.78, 13.85], [3.52, 4.87, 13.95], [2.41, 8.96, 14.04], [1.66, 5.38, 14.12], [4.51, 8.29, 14.26], [0.1, 7.72, 14.89], [5.77, 2.28, 14.95], [3.3, 3.27, 15.02], [4.08, 5.95, 15.45], [1.27, 1.24, 15.54], [0.04, 5.7, 15.81], [1.55, 8.91, 16.16], [0.31, 3.63, 16.42], [3.92, 8.66, 16.51], [4.7, 1.6, 16.94], [2.23, 2.59, 17.02], [1.49, 6.89, 17.07], [3.49, 6.32, 17.71], [6.34, 9.22, 17.85], [5.6, 5.65, 17.92], [4.48, 0.0, 18.02], [3.37, 4.09, 18.11], [2.63, 0.51, 18.19], [5.48, 3.42, 18.32], [1.06, 2.85, 18.96], [0.32, 7.15, 19.02], [4.27, 8.14, 19.09], [5.05, 1.08, 19.52], [2.24, 6.11, 19.61], [1.01, 0.83, 19.88], [2.51, 4.04, 20.23], [1.28, 8.49, 20.49], [4.89, 3.79, 20.58], [5.67, 6.46, 21.01], [3.2, 7.46, 21.09], [2.46, 2.02, 21.14], [4.46, 1.45, 21.78], [0.89, 4.35, 21.92], [0.14, 0.78, 21.99], [5.45, 4.87, 22.09], [4.34, 8.96, 22.18], [3.59, 5.38, 22.26], [0.03, 8.29, 22.39], [2.05, 7.67, 23.13], [1.29, 2.27, 23.06], [5.21, 3.25, 23.14], [6.02, 5.94, 23.53], [3.19, 1.22, 23.73], [1.85, 5.68, 24.0], [3.49, 8.85, 24.34], [2.28, 3.62, 24.75], [5.84, 8.86, 24.52], [0.07, 1.74, 24.94], [4.3, 2.64, 25.03], [3.26, 6.73, 25.68], [5.05, 6.0, 26.81], [1.74, 9.19, 25.87], [0.67, 5.61, 26.06], [6.33, 0.07, 26.04], [5.14, 3.77, 26.83], [4.46, 0.63, 26.18], [0.87, 3.4, 26.45], [2.55, 3.17, 27.94], [1.66, 7.15, 27.22], [5.99, 8.29, 27.18], [0.67, 1.27, 27.27], [2.8, 0.88, 27.65], [3.03, 8.5, 28.25], [3.58, 8.29, 46.32], [3.71, 6.27, 46.29], [0.57, 6.4, 45.74], [0.69, 8.01, 45.99], [1.96, 5.55, 45.5], [2.21, 3.81, 45.46], [5.28, 3.78, 45.39], [5.5, 5.84, 45.19], [2.29, 8.3, 43.68], [2.14, 6.2, 43.5], [5.31, 6.3, 43.46], [5.14, 8.0, 43.38], [3.91, 5.55, 42.83], [3.71, 3.83, 42.75], [0.53, 3.77, 42.67], [0.32, 5.85, 42.54], [3.53, 8.28, 41.05], [3.74, 6.2, 40.91], [0.51, 6.28, 40.84], [0.7, 7.99, 40.73], [1.93, 5.56, 40.2], [2.12, 3.85, 40.09], [5.31, 3.77, 40.01], [5.52, 5.86, 39.88], [2.31, 8.29, 38.4], [2.1, 6.2, 38.27], [5.33, 6.28, 38.19], [5.14, 7.99, 38.08], [3.9, 5.56, 37.55], [3.72, 3.85, 37.44], [0.53, 3.77, 37.36], [0.32, 5.85, 37.23], [3.53, 8.28, 35.75], [3.74, 6.2, 35.61], [0.51, 6.28, 35.54], [0.7, 7.99, 35.43], [1.93, 5.56, 34.9], [2.12, 3.85, 34.79], [5.31, 3.77, 34.71], [5.52, 5.86, 34.58], [2.29, 8.26, 33.12], [2.06, 6.19, 32.93], [5.35, 6.27, 32.85], [5.2, 7.99, 32.83], [3.9, 5.58, 32.25], [3.69, 3.88, 32.14], [0.48, 3.73, 31.94], [0.31, 5.84, 31.8], [3.58, 8.18, 30.63], [3.72, 6.1, 30.23], [0.42, 6.21, 30.04], [0.72, 7.94, 29.94], [1.88, 5.55, 29.27], [2.09, 3.82, 29.42], [5.16, 3.56, 29.02], [5.42, 5.88, 29.07], [3.58, 3.42, 46.32], [3.71, 1.4, 46.29], [0.57, 1.54, 45.74], [0.69, 3.14, 45.99], [1.96, 0.68, 45.5], [2.21, 8.68, 45.46], [5.28, 8.65, 45.39], [5.5, 0.98, 45.19], [2.29, 3.44, 43.68], [2.14, 1.33, 43.5], [5.31, 1.43, 43.46], [5.14, 3.13, 43.38], [3.91, 0.68, 42.83], [3.71, 8.7, 42.75], [0.53, 8.64, 42.67], [0.32, 0.99, 42.54], [3.53, 3.42, 41.05], [3.74, 1.34, 40.91], [0.51, 1.41, 40.84], [0.7, 3.13, 40.73], [1.93, 0.69, 40.2], [2.12, 8.71, 40.09], [5.31, 8.64, 40.01], [5.52, 0.99, 39.88], [2.31, 3.42, 38.4], [2.1, 1.33, 38.27], [5.33, 1.41, 38.19], [5.14, 3.12, 38.08], [3.9, 0.69, 37.55], [3.72, 8.71, 37.44], [0.53, 8.64, 37.36], [0.32, 0.98, 37.23], [3.53, 3.42, 35.75], [3.74, 1.34, 35.61], [0.51, 1.41, 35.54], [0.7, 3.13, 35.43], [1.93, 0.69, 34.9], [2.12, 8.71, 34.79], [5.31, 8.64, 34.71], [5.52, 0.99, 34.58], [2.27, 3.44, 33.08], [2.04, 1.34, 32.97], [5.32, 1.42, 32.9], [5.11, 3.13, 32.77], [3.87, 0.66, 32.38], [3.74, 8.68, 32.25], [0.51, 8.64, 31.99], [0.29, 1.03, 31.92], [3.47, 3.5, 30.44], [3.72, 1.41, 30.53], [0.35, 1.39, 30.15], [0.6, 3.13, 29.94], [1.93, 0.66, 29.76], [2.24, 8.71, 29.76], [5.23, 8.65, 29.19], [5.28, 1.01, 29.37]], "relaxed_positions_A": [[6.12, 1.26, 7.44], [6.28, 9.09, 8.26], [2.11, 8.63, 8.46], [2.73, 1.65, 8.97], [0.54, 2.37, 8.95], [6.15, 7.04, 8.92], [1.65, 6.37, 9.66], [4.52, 9.27, 9.72], [3.72, 5.51, 9.87], [2.69, 9.72, 9.86], [1.42, 4.13, 9.9], [0.73, 0.43, 10.09], [3.49, 3.42, 10.32], [5.56, 2.81, 10.64], [4.87, 7.08, 10.75], [2.45, 8.14, 11.0], [3.17, 1.04, 11.45], [0.38, 6.11, 11.46], [5.49, 0.79, 11.75], [0.54, 4.03, 12.05], [5.74, 8.46, 12.35], [2.9, 3.75, 12.45], [3.76, 6.41, 12.87], [1.27, 7.48, 12.95], [0.5, 2.03, 12.98], [2.53, 1.45, 13.64], [5.38, 4.35, 13.78], [4.63, 0.78, 13.85], [3.52, 4.87, 13.95], [2.41, 8.96, 14.04], [1.66, 5.38, 14.12], [4.51, 8.29, 14.26], [0.1, 7.72, 14.89], [5.77, 2.28, 14.95], [3.3, 3.27, 15.02], [4.08, 5.95, 15.45], [1.27, 1.24, 15.54], [0.04, 5.7, 15.81], [1.55, 8.91, 16.16], [0.31, 3.63, 16.42], [3.92, 8.66, 16.51], [4.7, 1.6, 16.94], [2.23, 2.59, 17.02], [1.49, 6.89, 17.07], [3.49, 6.32, 17.71], [6.34, 9.22, 17.85], [5.6, 5.65, 17.92], [4.48, 0.0, 18.02], [3.37, 4.09, 18.11], [2.63, 0.51, 18.19], [5.48, 3.42, 18.32], [1.06, 2.85, 18.96], [0.32, 7.15, 19.02], [4.27, 8.14, 19.09], [5.05, 1.08, 19.52], [2.24, 6.11, 19.61], [1.01, 0.83, 19.88], [2.51, 4.04, 20.23], [1.28, 8.49, 20.49], [4.89, 3.79, 20.58], [5.67, 6.46, 21.01], [3.2, 7.46, 21.09], [2.46, 2.02, 21.14], [4.46, 1.45, 21.78], [0.89, 4.35, 21.92], [0.14, 0.78, 21.99], [5.45, 4.87, 22.09], [4.34, 8.96, 22.18], [3.59, 5.38, 22.26], [0.03, 8.29, 22.39], [2.06, 7.64, 23.08], [1.29, 2.28, 23.08], [5.22, 3.24, 23.13], [6.01, 5.92, 23.55], [3.19, 1.23, 23.71], [1.85, 5.7, 24.07], [3.5, 8.85, 24.34], [2.26, 3.61, 24.76], [5.78, 8.85, 24.48], [0.04, 1.74, 24.95], [4.29, 2.63, 25.01], [3.29, 6.71, 25.69], [5.08, 6.01, 26.81], [1.62, 8.94, 25.64], [0.69, 5.61, 26.11], [6.42, 0.04, 26.0], [5.14, 3.76, 26.87], [4.47, 0.63, 26.15], [0.88, 3.34, 26.5], [2.54, 3.3, 28.0], [1.69, 7.19, 27.24], [5.99, 8.34, 27.21], [1.01, 1.15, 27.14], [3.21, 1.11, 27.88], [2.97, 8.65, 28.24], [3.55, 8.38, 46.37], [3.68, 6.35, 46.34], [0.53, 6.49, 45.79], [0.65, 8.1, 46.04], [1.93, 5.64, 45.55], [2.18, 3.9, 45.5], [5.24, 3.87, 45.44], [5.46, 5.93, 45.24], [2.26, 8.39, 43.73], [2.11, 6.29, 43.55], [5.28, 6.38, 43.51], [5.11, 8.08, 43.43], [3.88, 5.64, 42.88], [3.67, 3.92, 42.79], [0.49, 3.86, 42.72], [0.28, 5.94, 42.59], [3.5, 8.37, 41.1], [3.71, 6.29, 40.96], [0.47, 6.37, 40.89], [0.66, 8.08, 40.78], [1.9, 5.64, 40.25], [2.09, 3.93, 40.14], [5.27, 3.86, 40.06], [5.49, 5.94, 39.93], [2.28, 8.38, 38.45], [2.06, 6.29, 38.31], [5.3, 6.37, 38.23], [5.11, 8.08, 38.12], [3.87, 5.65, 37.6], [3.68, 3.93, 37.49], [0.5, 3.86, 37.41], [0.29, 5.94, 37.28], [3.5, 8.37, 35.79], [3.71, 6.29, 35.66], [0.47, 6.37, 35.59], [0.66, 8.08, 35.48], [1.9, 5.64, 34.95], [2.09, 3.93, 34.84], [5.27, 3.86, 34.76], [5.49, 5.94, 34.63], [2.25, 8.35, 33.16], [2.03, 6.28, 32.99], [5.31, 6.36, 32.9], [5.16, 8.08, 32.86], [3.86, 5.68, 32.29], [3.65, 3.98, 32.19], [0.44, 3.83, 31.98], [0.27, 5.94, 31.84], [3.55, 8.29, 30.64], [3.69, 6.22, 30.28], [0.4, 6.32, 30.08], [0.69, 8.06, 29.98], [1.85, 5.66, 29.33], [2.06, 3.94, 29.47], [5.14, 3.75, 29.1], [5.4, 5.98, 29.1], [3.55, 3.51, 46.37], [3.68, 1.48, 46.34], [0.53, 1.62, 45.79], [0.65, 3.23, 46.04], [1.93, 0.77, 45.55], [2.18, 8.76, 45.5], [5.24, 8.73, 45.44], [5.46, 1.06, 45.24], [2.26, 3.52, 43.73], [2.11, 1.42, 43.55], [5.28, 1.51, 43.51], [5.11, 3.22, 43.43], [3.88, 0.77, 42.88], [3.67, 8.79, 42.79], [0.49, 8.73, 42.72], [0.28, 1.07, 42.59], [3.5, 3.5, 41.1], [3.71, 1.42, 40.96], [0.47, 1.5, 40.89], [0.66, 3.21, 40.78], [1.9, 0.78, 40.25], [2.09, 8.8, 40.14], [5.27, 8.72, 40.06], [5.49, 1.07, 39.93], [2.28, 3.51, 38.45], [2.06, 1.42, 38.31], [5.3, 1.5, 38.23], [5.11, 3.21, 38.12], [3.87, 0.78, 37.6], [3.68, 8.8, 37.49], [0.5, 8.73, 37.41], [0.29, 1.07, 37.28], [3.5, 3.5, 35.79], [3.71, 1.42, 35.66], [0.47, 1.5, 35.59], [0.66, 3.21, 35.48], [1.9, 0.78, 34.95], [2.09, 8.8, 34.84], [5.27, 8.72, 34.76], [5.49, 1.07, 34.63], [2.23, 3.52, 33.12], [1.99, 1.42, 33.02], [5.28, 1.5, 32.96], [5.07, 3.22, 32.81], [3.83, 0.75, 32.44], [3.7, 8.77, 32.28], [0.47, 8.72, 32.02], [0.23, 1.11, 31.93], [3.44, 3.59, 30.49], [3.71, 1.53, 30.64], [0.33, 1.49, 30.17], [0.57, 3.23, 29.96], [1.92, 0.79, 29.82], [2.2, 8.84, 29.76], [5.22, 8.68, 29.19], [5.23, 1.13, 29.32]], "largest_force_eV_per_A": 0.064}, "notes_on_the_results": {"warnings": ["Y₆WO₁₂'s bare levels, and so the dipole, are those of its partly filled plane, and may be far from a real surface's. So may the line-up, where the crystals hardly bond."]}, "run_times": ["structure search with the learned potential PET-MAD and D3 (207 atoms): 812 s on 16 vCPUs (AMD EPYC).", "r²SCAN+rVV10 potentials and edges of a bulk crystal in our DFT code, 2 runs (16 to 19 atoms): 6 s each on 16 vCPUs (AMD EPYC, Intel Xeon).", "HSE06 band edges of a bulk crystal in our DFT code (19 atoms): 8 s on 60 vCPUs (AMD EPYC).", "HSE06 band edges of a bulk crystal in our DFT code (16 atoms): 16 s on 16 vCPUs (AMD EPYC).", "r²SCAN+rVV10 relaxation of a slab in our DFT code, 5 runs (95 to 207 atoms): 80 to 1,147 s each on 16 vCPUs (AMD EPYC).", "r²SCAN+rVV10 single point of a slab in our DFT code, 5 runs (95 to 207 atoms): 48 to 173 s each on 16 vCPUs (AMD EPYC, Intel Xeon)."]}